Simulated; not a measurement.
{"formula": "Tl2Se2O5", "space_group": "P1", "property": "orbital make-up of the electronic states", "method": {"name": "r²SCAN, with Löwdin's projections of the states", "program": "our DFT code", "known_error": "In our tests on 61 crystals, our DFT code and VASP agreed within 0.05 eV on a centre and 1 point on a share nine times in ten, but another choice of orbitals often changes a share by 10 to 60% of itself, and typically moves a centre by 0.1 eV, or by 0.3 for an early metal's d and 0.7 for a metal's p."}, "notes": ["Our DFT code projects the states on free atoms' orbitals, made orthogonal by Löwdin's method, and our own script averages over energy, so counts and shares are approximate.", "A shell's centre is the mean energy of the middle 80% of its filled states, over all its element's atoms, and its marks are the means around their 10% and 90% points. Its count includes its share of the bonds, so a formally empty shell has one too.", "What a shell has below the lowest energy that is counted, as in the 2s bands of N, O and F, is left out, so its count can be short.", "Energies are from the valence-band top, and states are counted down to −12 eV, or −17 for Tl 6s. A shell may have gaps between its marks, so its centre is a mean and needn't be a level. Weight in a distant band can pull a mark far out, and the centre too.", "The shares of the highest filled and the lowest empty state are means over any states that are degenerate with them. Those within 0.3 eV can differ, since a flatter band nearby can outweigh that state.", "The rest of the states lies in shells that aren't named, such as most elements' outer s, or in no orbital, as between the atoms.", "These states are calculated without spin–orbit coupling, which would split Se 4p and Tl 6p.", "The remaining notes are on the crystal's structure and ground state.", "The gap in r²SCAN is typically 20 to 30% too narrow, by our tests."], "caution": "The crystal's structure or ground state is in some doubt; see the notes after the results.", "structure": {"cell": {"a": 4.787, "b": 6.037, "c": 7.38, "alpha": 66.42, "beta": 71.58, "gamma": 89.73}, "sites": [["Tl", "1a", 0, 0, 0], ["Tl", "1a", 0.2962, 0.7392, 0.5947], ["Se", "1a", 0.4436, 0.3767, 0.1085], ["Se", "1a", 0.8621, 0.2933, 0.5042], ["O", "1a", 0.1475, 0.3911, 0.033], ["O", "1a", 0.2722, 0.3837, 0.3671], ["O", "1a", 0.4949, 0.0837, 0.1841], ["O", "1a", 0.8312, 0.9914, 0.5981], ["O", "1a", 0.8542, 0.3586, 0.7051]], "relaxed_in": "r²SCAN", "starting_structure": "a guess, made by putting other elements into another crystal's structure, and relaxing or resizing it with learned potentials"}, "values": {"filled_shells": {"Tl 6s": {"electrons_per_atom": 1.9, "centre_eV": -2.67, "lower_mark_eV": -5.2, "upper_mark_eV": -0.3}, "Tl 6p": {"electrons_per_atom": 0.6, "centre_eV": -2.56, "lower_mark_eV": -6.0, "upper_mark_eV": -0.5}, "Se 4p": {"electrons_per_atom": 2.2, "centre_eV": -4.8, "lower_mark_eV": -7.4, "upper_mark_eV": -1.6}, "O 2p": {"electrons_per_atom": 4.8, "centre_eV": -2.72, "lower_mark_eV": -6.4, "upper_mark_eV": -0.7}}, "shares_within_0.3_eV_of_the_valence_band_top_percent": {"O 2p": 61, "Tl 6s": 24, "Se 4p": 5, "Tl 6p": 4, "the rest": 6}, "shares_within_0.3_eV_of_the_conduction_band_bottom_percent": {"Se 4p": 34, "Tl 6p": 32, "O 2p": 21, "Tl 6s": 1, "the rest": 13}, "shares_of_the_highest_filled_state_percent": {"O 2p": 61, "Tl 6s": 22, "Se 4p": 5, "Tl 6p": 4, "the rest": 8}, "shares_of_the_lowest_empty_state_percent": {"Se 4p": 50, "O 2p": 26, "Tl 6p": 9, "the rest": 16}}, "ground_state": {"method": "r²SCAN", "program": "our DFT code", "energy_above_hull_meV_per_atom": 0, "magnetic_order": "none"}, "notes_on_the_results": {"notes": ["The remaining notes are on the crystal's structure and ground state.", "Learned potentials relaxed some other structures of this formula and put them higher, and DFT didn't calculate them, so one may still be lower."]}, "run_times": {"this_property": ["Our DFT code, r²SCAN single point with density of states (9 atoms, 120 k-points, 1,170-point k-mesh for the density of states): 35 s on 16 vCPUs (AMD EPYC)."]}}